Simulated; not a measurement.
{"series": "Single impacts of Ar at 15 eV on bare Si(100), with buckled dimers (p(2×2)), after adding 10.2 Cl per nm², along the normal", "what_changes": "the aim", "about": "These values are gathered from the members' own records, and the series may have further members that aren't given here. A pair of members is compared in the methods that have both. The methods disagree on it if two put it in opposite orders, each by more than any stated margin, and it's otherwise too close to tell if one is within that margin. Signs are counted likewise. A percentage is null where the mean size is within the margin. Agreement between methods doesn't show that they're right.", "quantities": [{"quantity": "the share of its energy that the projectile takes away, in %", "methods_and_checks": ["Each value is from one trajectory of a neutral atom into a slab at rest, by Born–Oppenheimer dynamics in VASP in the functional that is named. It hasn't been checked against measurements. The periodic cells are small, which can change what leaves and the damage. Such cells were tested against much larger ones with Ar, on a learned potential. Where either cell lost an atom off its top, both lost as many in about 70%. The counts of broken bonds differed by 28% of their mean. Bonds are judged by distance."], "members": [{"member": "a point 0.1 Å from the highest Si atom", "note": "In r²SCAN: The Ar is reflected, and keeps 1.52 eV (10.1% of its energy). Knocked off the top: SiCl₃. Once relaxed, the slab's remaining atoms are within 0.3 Å of their places, and no bond between them is broken or new.", "r²SCAN": 10.1}, {"member": "a point 0.1 Å from the highest atom, which is Cl", "note": "In r²SCAN: The Ar is reflected, but lacks 0.01 eV along the normal to get away, and so would fall back, which wasn't followed. Nothing else leaves within 638 fs. Once relaxed, atoms of the slab that have moved by over 1 Å: 4 Si and 2 Cl (the deepest began 4.3 Å beneath the host's top). The furthest move is 4.87 Å. Bonds between its remaining atoms that are broken: 2 Si–Si and 1 Si–Cl. New ones: 1 Si–Si and 1 Si–Cl (2.08 to 2.45 Å).", "r²SCAN": 0.0}, {"member": "a point 0.1 Å from the middle of the widest gap between the top atoms", "note": "In r²SCAN: The Ar is reflected, and keeps 0.48 eV (3.2% of its energy). Nothing else leaves within 495 fs. Once relaxed, atoms of the slab that have moved by over 1 Å: 1 Cl (it began 1.1 Å beneath the host's top). The furthest move is 4.21 Å. Bonds between its remaining atoms that are broken: 1 Si–Cl and 1 Si–Si. New ones: 2 Si–Cl (2.21 to 2.24 Å).", "r²SCAN": 3.2}, {"member": "point 1 of an evenly scattered sequence", "note": "In r²SCAN: The Ar is reflected, and keeps 0.81 eV (5.4% of its energy). Nothing else leaves within 643 fs. Once relaxed, atoms of the slab that have moved by over 1 Å: 1 Si and 1 Cl (the deepest began 2.3 Å beneath the host's top). The furthest move is 1.24 Å. Bonds between its remaining atoms that are broken: 1 Si–Si and 1 Si–Cl. New ones: 2 Si–Cl (2.13 to 2.43 Å). Its own record lists a doubt.", "r²SCAN": 5.4}]}, {"quantity": "the projectile's greatest depth beneath the host's highest atom, in Å", "methods_and_checks": ["Each value is from one trajectory of a neutral atom into a slab at rest, by Born–Oppenheimer dynamics in VASP in the functional that is named. It hasn't been checked against measurements."], "members": [{"member": "a point 0.1 Å from the highest Si atom", "r²SCAN": -1.57}, {"member": "a point 0.1 Å from the highest atom, which is Cl", "r²SCAN": -2.37}, {"member": "a point 0.1 Å from the middle of the widest gap between the top atoms", "r²SCAN": -0.23}, {"member": "point 1 of an evenly scattered sequence", "note": "Its own record lists a doubt.", "r²SCAN": 2.97}]}, {"quantity": "the greatest kinetic energy of any of the slab's atoms, in eV", "methods_and_checks": ["Each value is from one trajectory of a neutral atom into a slab at rest, by Born–Oppenheimer dynamics in VASP in the functional that is named. It hasn't been checked against measurements."], "members": [{"member": "a point 0.1 Å from the highest Si atom", "r²SCAN": 2.49}, {"member": "a point 0.1 Å from the highest atom, which is Cl", "r²SCAN": 12.02}, {"member": "a point 0.1 Å from the middle of the widest gap between the top atoms", "r²SCAN": 7.13}, {"member": "point 1 of an evenly scattered sequence", "note": "Its own record lists a doubt.", "r²SCAN": 3.47}]}, {"quantity": "the potential energy at the step with the greatest force on the projectile, in eV", "methods_and_checks": ["Single points in VASP on structures from one r²SCAN trajectory for each member, counted from the slab at rest and the projectile far away. All the methods share those structures, and what an impact leaves is partly chance, so their agreement doesn't make a jump between members a trend. No such energy has been checked against a measurement."], "members": [{"member": "a point 0.1 Å from the highest Si atom", "r²SCAN": 9.31, "r²SCAN+rVV10": 9.18, "PBEsol": 8.57, "RPBE": 9.7}, {"member": "a point 0.1 Å from the highest atom, which is Cl", "r²SCAN": 7.4, "r²SCAN+rVV10": 7.32, "PBEsol": 6.83, "RPBE": 7.5}, {"member": "a point 0.1 Å from the middle of the widest gap between the top atoms", "r²SCAN": 8.17, "r²SCAN+rVV10": 8.06, "PBEsol": 7.6, "RPBE": 8.32}, {"member": "point 1 of an evenly scattered sequence", "note": "Its own record lists a doubt.", "r²SCAN": 3.85, "r²SCAN+rVV10": 3.71, "PBEsol": 3.49, "RPBE": 4.17}], "agreement": {"margin": 0.2, "all methods": {"on_each_member's_sign": {"agree": 4, "disagree": 0}, "on_each_pair's_order": {"agree": 6, "disagree": 0}}, "r²SCAN+rVV10 against r²SCAN": {"on_each_member's_sign": {"agree": 4, "disagree": 0}, "on_each_pair's_order": {"agree": 6, "disagree": 0}, "mean_difference": -0.115, "mean_absolute_difference_as_percent_of_the_mean_size": 1.6, "mean_absolute_difference_in_changes_between_members_as_percent_of_their_mean_size": 1.2}, "PBEsol against r²SCAN": {"on_each_member's_sign": {"agree": 4, "disagree": 0}, "on_each_pair's_order": {"agree": 6, "disagree": 0}, "mean_difference": -0.56, "mean_absolute_difference_as_percent_of_the_mean_size": 7.8, "mean_absolute_difference_in_changes_between_members_as_percent_of_their_mean_size": 6.6}, "RPBE against r²SCAN": {"on_each_member's_sign": {"agree": 4, "disagree": 0}, "on_each_pair's_order": {"agree": 6, "disagree": 0}, "mean_difference": 0.24, "mean_absolute_difference_as_percent_of_the_mean_size": 3.3, "mean_absolute_difference_in_changes_between_members_as_percent_of_their_mean_size": 6.1}}}, {"quantity": "the lasting energy of the relaxed slab and of all that left it, in eV", "methods_and_checks": ["Single points in VASP on structures from one r²SCAN trajectory for each member, counted from the slab at rest and the projectile far away. All the methods share those structures, and what an impact leaves is partly chance, so their agreement doesn't make a jump between members a trend. No such energy has been checked against a measurement. The periodic cells are small, which can change what leaves and the damage. Such cells were tested against much larger ones with Ar, on a learned potential. Where either cell lost an atom off its top, both lost as many in about 70%. The counts of broken bonds differed by 28% of their mean. Bonds are judged by distance."], "members": [{"member": "a point 0.1 Å from the highest Si atom", "note": "One k-point couples the damage to its periodic images, so each method's value includes +0.03 eV, by which a shifted 2×2 mesh changes r²SCAN's on the same structures.", "r²SCAN": 2.49, "r²SCAN+rVV10": 2.85, "PBEsol": 2.56, "RPBE": 1.89}, {"member": "a point 0.1 Å from the highest atom, which is Cl", "note": "One k-point couples the damage to its periodic images, so each method's value includes +0.14 eV, by which a shifted 2×2 mesh changes r²SCAN's on the same structures.", "r²SCAN": 3.71, "r²SCAN+rVV10": 3.64, "PBEsol": 3.37, "RPBE": 3.84}, {"member": "a point 0.1 Å from the middle of the widest gap between the top atoms", "note": "One k-point couples the damage to its periodic images, so each method's value includes +0.20 eV, by which a shifted 2×2 mesh changes r²SCAN's on the same structures.", "r²SCAN": 2.65, "r²SCAN+rVV10": 2.6, "PBEsol": 2.22, "RPBE": 2.7}, {"member": "point 1 of an evenly scattered sequence", "note": "One k-point couples the damage to its periodic images, so each method's value includes +0.01 eV, by which a shifted 2×2 mesh changes r²SCAN's on the same structures. Its own record lists a doubt.", "r²SCAN": 1.74, "r²SCAN+rVV10": 1.7, "PBEsol": 1.47, "RPBE": 1.75}], "agreement": {"margin": 0.3, "all methods": {"on_each_member's_sign": {"agree": 4, "disagree": 0}, "on_each_pair's_order": {"agree": 4, "disagree": 1, "too_close_to_tell": 1}}, "r²SCAN+rVV10 against r²SCAN": {"on_each_member's_sign": {"agree": 4, "disagree": 0}, "on_each_pair's_order": {"agree": 5, "disagree": 0, "too_close_to_tell": 1}, "mean_difference": 0.05, "mean_absolute_difference_as_percent_of_the_mean_size": 4.9, "mean_absolute_difference_in_changes_between_members_as_percent_of_their_mean_size": 21.4}, "PBEsol against r²SCAN": {"on_each_member's_sign": {"agree": 4, "disagree": 0}, "on_each_pair's_order": {"agree": 5, "disagree": 0, "too_close_to_tell": 1}, "mean_difference": -0.242, "mean_absolute_difference_as_percent_of_the_mean_size": 10.5, "mean_absolute_difference_in_changes_between_members_as_percent_of_their_mean_size": 25.9}, "RPBE against r²SCAN": {"on_each_member's_sign": {"agree": 4, "disagree": 0}, "on_each_pair's_order": {"agree": 4, "disagree": 0, "too_close_to_tell": 2}, "mean_difference": -0.103, "mean_absolute_difference_as_percent_of_the_mean_size": 7.5, "mean_absolute_difference_in_changes_between_members_as_percent_of_their_mean_size": 36.7}}}]}